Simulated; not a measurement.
{"series": "Adsorption of Ru(C6H6)(chd) on TiN(111)", "what_changes": "how the surface is ended", "about": "These values are gathered from the members' own records, and the series may have further members that aren't given here. A pair of members is compared in the methods that have both. The methods disagree on it if two put it in opposite orders, each by more than any stated margin, and it's otherwise too close to tell if one is within that margin. Signs are counted likewise. A percentage is null where the mean size is within the margin. Agreement between methods doesn't show that they're right.", "quantities": [{"quantity": "adsorption energy, in eV", "methods_and_checks": ["Plane-wave PAW DFT, with one adsorbate in a periodic slab's cell. A learned potential proposed the poses, r²SCAN+rVV10 relaxed the best, and the other functionals took its lowest structure, which they relaxed again on metals and left as it was elsewhere, so another form may be lower in them. Each value is for the lowest structure found in which the adsorbate stays whole, counted from the clean slab and the free adsorbate, and is negative for binding. A member that reacted in every start, or in effect in its lowest structure, is missing. Reactions weren't searched for and no barrier was calculated, so a member with no remark on a lower product may be only metastable too. Members can also differ in their cell, as each one's coverage shows, and unlike surfaces in their slab's thickness and in how fully they're ended."], "members": [{"member": "TiN(111), with a full layer of NH in the places of the next N", "note": "1.1 per nm²; no bond to the surface; its class is unchecked against measurements", "r²SCAN+rVV10": -0.7, "rev-vdW-DF2": -0.59, "vdW-DF2": -0.6}, {"member": "TiN(111), with a full layer of O in the places of the next N", "note": "1.1 per nm²; Ru bonded to the surface's Ti at 2.79 Å, with 3 Ti–N bonds of the slab opened; its class is unchecked against measurements", "r²SCAN+rVV10": -0.84, "rev-vdW-DF2": -0.66, "vdW-DF2": -1.25}, {"member": "TiN(111), with a full layer of O in the places of the next N, and H on one O in three", "note": "1.1 per nm²; no bond to the surface; its class is unchecked against measurements", "r²SCAN+rVV10": -0.96, "rev-vdW-DF2": -0.82, "vdW-DF2": -0.8}], "agreement": {"margin": 0.05, "all methods": {"on_each_member's_sign": {"agree": 3, "disagree": 0}, "on_each_pair's_order": {"agree": 2, "disagree": 1}}, "rev-vdW-DF2 against r²SCAN+rVV10": {"on_each_member's_sign": {"agree": 3, "disagree": 0}, "on_each_pair's_order": {"agree": 3, "disagree": 0}, "mean_difference": 0.143, "mean_absolute_difference_as_percent_of_the_mean_size": 17.2, "mean_absolute_difference_in_changes_between_members_as_percent_of_their_mean_size": 26.9}, "vdW-DF2 against r²SCAN+rVV10": {"on_each_member's_sign": {"agree": 3, "disagree": 0}, "on_each_pair's_order": {"agree": 2, "disagree": 1}, "mean_difference": -0.05, "mean_absolute_difference_as_percent_of_the_mean_size": 26.8, "mean_absolute_difference_in_changes_between_members_as_percent_of_their_mean_size": 219.2}}}]}